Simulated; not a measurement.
{"material": "amorphous Ge₁₈Se₄₅.₉Te₃₆.₁", "family": "chalcogenide glasses", "design": {"Ge": 18, "As": 0, "Sb": 0, "Si": 0, "Ga": 0, "chalcogens": {"Se": 56, "Te": 44}}, "nominal_atomic_percent": {"Ge": 18, "Se": 45.92, "Te": 36.08}, "method": "One small cell of this glass, which a learned potential quenched from the melt. r²SCAN-D3 in the DFT code relaxed the atoms without spin, in a cell whose volume the potential had set, and HSE06 was run on the result. A gap lies between a cell's highest filled and lowest empty levels at Γ. The gap without tail states leaves about four orbitals per hundred atoms out of each band. The formation energy is from the elements' crystals, with no correction. The quench is many orders of magnitude faster than any real melt's, and the glass has no hydrogen or pores, so a deposited film may be denser or lighter. This composition may crystallise or unmix when it is really melted. In tests r²SCAN-D3 lowered the potential's resting cells by 20 to 75 meV/atom, so the potential's structures are approximate.", "check_against_measurements": "None of these values has been checked against measurements.", "atoms_in_the_cell": {"Ge": 15, "Se": 37, "Te": 29}, "shows_crystalline_order": false, "formation_energy_ev_per_atom": -0.043, "r2scan_gap_ev": 0.848, "r2scan_gap_without_tail_states_ev": 1.301, "hse06_gap_ev": 1.244, "hse06_gap_without_tail_states_ev": 1.772, "relaxation": {"converged": true, "steps": 39, "energy_change_ev": -3.837, "largest_force_left_ev_per_angstrom": 0.038}, "structure_from_the_learned_potential": {"cubic_cell_side_angstrom": 14.009, "positions_angstrom": {"Ge": [[9.024, 0.443, 2.127], [11.845, 2.252, 10.749], [3.445, 12.933, 2.537], [10.382, 2.464, 4.588], [13.638, 2.979, 6.487], [12.696, 7.189, 2.565], [8.013, 11.582, 7.534], [13.395, 2.963, 13.284], [9.215, 7.669, 11.698], [1.064, 4.811, 1.245], [5.517, 0.877, 1.536], [1.184, 9.846, 2.196], [11.289, 6.082, 13.469], [3.312, 5.202, 7.482], [9.981, 10.412, 9.656]], "Se": [[11.74, 7.906, 4.633], [13.217, 0.742, 7.198], [11.194, 5.505, 1.754], [3.246, 8.895, 1.481], [3.993, 11.935, 4.641], [3.317, 3.002, 6.516], [1.52, 3.068, 5.011], [10.47, 2.305, 2.218], [5.167, 12.6, 0.94], [9.996, 12.654, 3.337], [6.041, 7.406, 2.823], [11.077, 2.549, 13.007], [10.398, 0.783, 9.549], [0.701, 6.107, 3.188], [9.376, 5.361, 12.193], [1.955, 12.088, 7.881], [7.47, 13.792, 6.882], [1.105, 9.615, 4.557], [0.048, 4.146, 8.555], [6.664, 9.914, 6.474], [11.861, 4.263, 9.434], [13.23, 9.023, 1.14], [8.279, 3.4, 5.219], [10.801, 8.401, 13.303], [11.981, 4.108, 5.226], [10.131, 8.043, 9.541], [1.667, 6.637, 6.541], [3.462, 4.838, 1.073], [3.499, 1.299, 2.704], [3.611, 3.251, 13.339], [5.337, 13.329, 10.257], [0.263, 2.56, 1.421], [10.341, 11.105, 7.392], [7.798, 11.33, 9.887], [0.062, 1.611, 11.436], [7.069, 1.093, 3.304], [7.08, 8.591, 12.067]], "Te": [[9.024, 4.374, 7.453], [1.031, 12.451, 1.511], [3.909, 10.465, 11.778], [9.921, 11.498, 13.685], [4.665, 5.665, 4.077], [3.334, 0.56, 11.257], [1.528, 0.532, 8.384], [13.143, 11.202, 4.912], [6.218, 7.579, 9.821], [5.543, 6.25, 6.692], [13.905, 5.575, 12.859], [9.741, 9.104, 3.6], [6.067, 2.384, 13.524], [5.039, 13.576, 7.713], [6.337, 10.996, 4.194], [2.528, 8.635, 7.884], [10.593, 0.015, 5.463], [8.564, 13.886, 13.628], [8.274, 1.731, 10.62], [5.292, 5.426, 11.243], [1.913, 12.329, 12.06], [0.516, 8.789, 9.752], [0.24, 13.545, 4.028], [2.866, 4.92, 10.021], [11.568, 11.527, 11.393], [2.604, 8.392, 13.056], [13.684, 11.247, 8.88], [8.278, 6.799, 3.855], [6.902, 3.266, 8.787]]}}, "structure_relaxed_by_dft": {"cubic_cell_side_angstrom": 14.009, "positions_angstrom": {"Ge": [[9.075, 0.588, 1.781], [12.224, 2.543, 11.043], [3.537, 12.776, 2.464], [10.42, 2.311, 4.494], [13.656, 2.881, 6.414], [12.592, 7.357, 2.596], [7.636, 11.287, 7.198], [13.559, 3.279, 13.677], [9.028, 7.748, 11.834], [1.288, 5.003, 1.672], [5.598, 0.703, 1.458], [1.123, 9.863, 2.273], [11.249, 6.068, 13.137], [3.492, 5.254, 7.917], [9.541, 10.251, 9.435]], "Se": [[11.367, 8.164, 4.526], [13.188, 0.56, 6.638], [11.164, 5.764, 1.644], [3.082, 9.001, 1.246], [4.002, 11.59, 4.456], [3.257, 3.005, 7.029], [1.715, 3.242, 5.274], [10.356, 2.547, 2.15], [5.27, 12.399, 0.88], [10.395, 12.787, 2.587], [5.716, 7.132, 3.594], [11.229, 2.937, 13.154], [11.538, 0.982, 9.416], [0.658, 6.446, 3.441], [8.882, 5.49, 12.355], [1.441, 11.979, 7.965], [7.007, 13.506, 6.566], [0.903, 9.762, 4.655], [0.252, 3.836, 8.577], [6.46, 9.581, 6.026], [12.486, 4.646, 9.9], [13.14, 9.189, 1.168], [8.482, 3.329, 5.416], [10.857, 8.567, 13.032], [12.147, 3.933, 4.979], [9.537, 7.901, 9.494], [2.22, 6.78, 6.582], [3.666, 4.873, 1.599], [3.617, 1.122, 2.697], [3.544, 3.37, 13.715], [5.298, 13.696, 10.069], [0.299, 2.822, 1.837], [9.996, 10.822, 7.163], [7.281, 11.07, 9.552], [0.299, 1.788, 11.973], [7.192, 0.869, 3.181], [7.084, 8.969, 12.427]], "Te": [[9.535, 3.961, 7.654], [1.075, 12.44, 1.644], [3.932, 10.782, 11.409], [9.521, 11.633, 13.345], [5.425, 5.024, 4.944], [3.201, 0.927, 10.849], [1.164, 0.392, 8.577], [12.944, 11.345, 4.717], [5.71, 8.13, 10.475], [6.003, 5.782, 7.547], [0.421, 5.718, 13.333], [9.447, 9.03, 3.066], [5.884, 2.375, 13.505], [4.717, 13.25, 7.527], [6.402, 10.796, 3.801], [2.795, 8.685, 8.138], [10.28, 13.68, 4.986], [8.581, 0.322, 13.258], [9.134, 0.263, 9.678], [5.006, 5.707, 11.679], [2.054, 12.715, 12.174], [0.663, 8.499, 9.869], [0.35, 13.681, 4.257], [2.622, 5.291, 10.4], [11.117, 11.577, 11.095], [2.139, 9.186, 12.785], [13.358, 10.582, 8.527], [8.014, 6.799, 2.45], [7.848, 2.734, 9.356]]}}, "run_times": ["a learned potential's quench at 0.5 K/ps in LAMMPS, 4 melts to a run, 4 runs (399 to 401 atoms): 6,477 to 6,506 s each on 4 vCPUs (AMD EPYC).", "a learned potential's quench of 6 small cells in LAMMPS (80 atoms): 208 s on 4 vCPUs (AMD EPYC).", "r²SCAN-D3 relaxation, 6 runs (80 to 81 atoms): 347 to 676 s each on 16 vCPUs (Intel Xeon).", "r²SCAN-D3 single point, 6 runs (80 to 81 atoms): 27 to 62 s each on 16 vCPUs (Intel Xeon).", "HSE06 single point, 6 runs (80 to 81 atoms): 268 to 485 s each on 16 vCPUs (AMD EPYC, Intel Xeon)."]}